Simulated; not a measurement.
{"property": "migration barrier, by several methods", "host": "HfO2", "host_structure": "polar orthorhombic", "defect": "vacancy of O", "charge": 2, "unpaired_electrons": 0, "definition": "One hop of an atom of O into the fully charged vacancy, over the second shortest distance between two sites of that element (in r²SCAN's perfect crystal, 2.54 Å), counted from the lower of its two ends. It had one elastic band, and no other path or form was sought, so it needn't be the barrier to long-range diffusion. That charge needn't be the stable one. This hop joins two 4-fold coordinated sites. That element also has another sort of site, where the vacancy's energy isn't compared here.", "in_every_method": "The structures are r²SCAN's, in fixed supercells on the host's r²SCAN lattice, and the other methods' values are at those. A method shares the doubts of those that it builds on. There is no zero-point, thermal or spin–orbit term, and the two functionals have no added dispersion term. The supercells have no spin polarisation. A charged cell has a uniform background, and no correction, which would nearly cancel in a barrier.", "check_against_measurements": "The measured barriers were in cubic halides, LiH, MgO and SrTiO₃, and all but one were under 1 eV, so they say little of other oxides, nitrides or higher charges, whose errors may be several times as large.", "methods": [{"method": "r²SCAN", "program": "dft", "how": "Plane-wave PAW DFT at 520 eV, in 288 sites. The structures were relaxed with Γ alone, and the value is from single points with one mean-value k-point.", "known_error": "It missed 18 measured barriers of vacancies in simple salts and oxides by 0.10 eV on average (at worst 0.34 too low).", "barrier_eV": 0.48, "energies_of_the_band's_images_as_relaxed_eV": [0.0, 0.15, 0.38, 0.48, 0.37, 0.16, 0.0]}, {"method": "HSE06", "program": "dft", "how": "r²SCAN's value, plus the change from r²SCAN to HSE06 in self-consistent single points, in 96 sites at 520 eV with 2×2×2 k-points.", "known_error": "It missed 18 measured barriers of vacancies in simple salts and oxides by 0.12 eV on average (at worst 0.38 too low).", "barrier_eV": 0.47}, {"method": "RPA+ on r²SCAN's orbitals", "program": "dft", "how": "r²SCAN's value, plus the change from r²SCAN to exact exchange with random-phase correlation and a local short-range correction, evaluated once on r²SCAN's orbitals. That is for the whole cell of 96 sites at 500 eV, without the cores' correlation, at the one k-point (½, ½, 0).", "known_error": "It missed 18 measured barriers of vacancies in simple salts and oxides by 0.09 eV on average (at worst 0.33 too low). Another k-point moved its change by up to 0.24 eV in a test with a small gap, and by 0.03 or less in four others.", "barrier_eV": 0.53, "each_run_with_its_scf": ["29.8 minutes on 60 vCPUs, with 38 GiB", "56.7 minutes on 60 vCPUs, with 38 GiB"]}, {"method": "RPA+ on HSE06's orbitals", "program": "dft", "how": "HSE06's value, plus the change from HSE06 to exact exchange with random-phase correlation and a local short-range correction, evaluated once on HSE06's orbitals. That is for the whole cell of 96 sites at 500 eV, without the cores' correlation, at the one k-point (½, ½, 0).", "known_error": "It missed 18 measured barriers of vacancies in simple salts and oxides by 0.09 eV on average (at worst 0.34 too low). Other k-points moved its change by up to 0.05 eV in five hops in Si and Ge.", "barrier_eV": 0.53, "each_run_with_its_scf": ["61.5 minutes on 60 vCPUs, with 60 GiB", "75.4 minutes on 60 vCPUs, with 60 GiB"]}, {"method": "CCSD(T) embedded in RPA+", "program": "dft", "how": "The value in RPA+ on HSE06's orbitals, plus the change when coupled cluster with singles, doubles and perturbative triples replaces it for 74 electrons on and around 1 O and 3 Hf, in the same cell and at the same k-point. It keeps about 8 to 11 virtual natural orbitals for each occupied one, with an MP2 correction for more. The rest of the crystal stays in RPA+.", "known_error": "It missed 18 measured barriers of vacancies in simple salts and oxides by 0.09 eV on average (at worst 0.34 too low). A larger region or more virtual orbitals moved it by up to 0.03 eV in five simple closed-shell hops.", "barrier_eV": 0.54, "each_run_with_its_scf_and_rpa": ["273.3 minutes on 60 vCPUs, with 79 GiB", "197.9 minutes on 60 vCPUs, with 80 GiB"]}], "warnings_in_those_runs": {"correlation_precision": "With these settings, the correlated method runs partly below double precision."}, "structures": {"about": "r²SCAN's places in the smaller cell, in Å, of the atoms near the change, at the minimum and then at the saddle, where like atoms are paired by nearness. A star marks CCSD(T)'s region.", "unit_cell_ang": [[0.0, 5.03, 0.0], [0.0, 0.0, 5.059], [5.246, 0.0, 0.0]], "supercell_ang": [[10.493, 0.0, 0.0], [5.246, 10.061, 0.0], [5.246, 0.0, 10.118]], "atoms": ["O* 0.00 0.00 0.00 → 0.15 -0.09 -0.93", "Hf* -1.53 -1.15 -0.86 → -1.54 -1.14 -0.93", "Hf* 1.37 1.51 -0.80 → 1.37 1.47 -0.84", "Hf* -1.10 1.29 1.49 → -1.20 1.45 1.66", "Hf 1.59 -1.06 1.54 → 1.67 -1.13 1.63", "O 0.67 2.33 0.92 → 0.62 2.23 0.90", "O -0.44 2.18 -1.72 → -0.45 2.34 -1.76", "O 2.63 0.32 0.32 → 2.60 0.29 0.35", "O 0.15 -0.06 2.70 → 0.14 -0.03 2.55", "O -2.70 0.31 0.30 → -2.61 0.35 0.32", "O -0.50 -2.60 -1.78 → -0.53 -2.70 -1.75", "O 0.65 -2.69 0.78 → 0.65 -2.65 0.78", "O 2.07 -1.99 -1.74 → 2.12 -2.03 -1.75", "O -2.30 0.24 -2.25 → -2.41 0.29 -2.25", "O 2.65 0.38 -2.25 → 2.73 0.37 -2.24", "O -1.98 -2.02 0.93 → -1.95 -1.99 0.89", "Hf 1.68 -1.11 -3.59 → 1.66 -1.09 -3.53", "Hf -1.15 1.44 -3.53 → -1.15 1.45 -3.48"]}, "run_times": ["r²SCAN relaxation of the crystal, in the DFT code (12 atoms): 36 s on 16 vCPUs (AMD EPYC).", "r²SCAN relaxation, in the DFT code, 4 runs (95 to 287 atoms): 28 to 120 s each on 16 vCPUs (AMD EPYC).", "r²SCAN elastic band, in the DFT code, 2 runs (95 to 287 atoms): 66 to 236 s each on 32 vCPUs (AMD EPYC).", "r²SCAN single point, in the DFT code, 4 runs (95 to 287 atoms): 42 to 142 s each on 16 vCPUs (AMD EPYC).", "HSE06 single point, in the DFT code, 2 runs (95 atoms): 205 to 237 s each on 16 vCPUs (AMD EPYC).", "RPA+ single point on r²SCAN's orbitals, in the DFT code, 2 runs (95 atoms): 1,786 to 3,405 s each on 60 vCPUs (AMD EPYC, Intel Xeon).", "RPA+ single point on HSE06's orbitals, in the DFT code, 2 runs (95 atoms): 3,689 to 4,528 s each on 60 vCPUs (Intel Xeon).", "CCSD(T) within RPA+ single point on HSE06's orbitals, in the DFT code, 2 runs (95 atoms): 11,876 to 16,397 s each on 60 vCPUs (Intel Xeon)."]}